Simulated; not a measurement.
{"series": "Selective deposition: each precursor on a layer of ethanedithiol [1,2-ethanedithiol] on bare TiN(100)", "what_changes": "the precursor", "about": "These values are gathered from the members' own records, and the series may have further members that aren't given here. A pair of members is compared in the methods that have both. The methods disagree on it if two put it in opposite orders, each by more than any stated margin, and it's otherwise too close to tell if one is within that margin. Signs are counted likewise. A percentage is null where the mean size is within the margin. Agreement between methods doesn't show that they're right.", "quantities": [{"quantity": "the whole precursor's adsorption energy on the full layer, in eV", "methods_and_checks": ["Plane-wave PAW DFT on slabs in the DFT code. Learned potentials proposed the structures, r²SCAN+rVV10 converged them, and any other method is a single point on those. Energies have no zero-point terms. Each member has the fastest of its searched reactions, by transition-state theory at 250 °C and 10 Pa, so the sort can change along the series. A product can fall back until its by-product leaves, or until a further step uses it up, which is assumed to take a second. An H atom that splits off an arriving molecule on a metal is assumed not to return. The layer is one packing in a small periodic cell, on an ideal slab, and a missing molecule repeats in every cell. A real layer has a range of gaps, and boundaries and dirt, and can spread aside to make room. A co-reactant can also change it, as by hydrolysing a silane's remaining ligands. So these numbers don't say whether a real film grows. No barrier in a layer has been checked against a measurement. Forty cases on layers were searched again, from another seed and with twice the effort. In r²SCAN+rVV10, 76 bound states moved by 0.06 eV on average (5% of the binding), and three were lower by 0.2 to 0.9 eV. 126 reactions' tops moved by 0.15 eV (13% of their mean distance from the gas's level): 12 were lower by 0.2 to 1.3 eV, and 14 higher by 0.2 to 1.0. So the fastest rate at 250 °C moved over a hundredfold on 17 of 75 faces. Both searches share their potentials and their rules for sites, and can miss the same path. These are calculated steps on ideal slabs, and no forecast of whether or where a film grows, even where the methods agree. A rule that we built on such steps called 22 of 50 published cases of selective deposition rightly (44%), where always saying “no selectivity” gets 25."], "members": [{"member": "MoCl₅ [molybdenum pentachloride]", "note": "It binds more strongly beyond a barrier to its entry. It's held by a transfer of charge, with no bond, and so this depends on its coverage.", "r²SCAN+rVV10": -1.98, "rev-vdW-DF2": -1.49, "optB88-vdW": -1.74}, {"member": "MoO₂Cl₂ [dichlorodioxomolybdenum]", "r²SCAN+rVV10": -2.28, "rev-vdW-DF2": -1.7, "optB88-vdW": -1.96}, {"member": "Ru(EtCp)₂ [bis(ethylcyclopentadienyl)ruthenium]", "r²SCAN+rVV10": -0.87, "rev-vdW-DF2": -0.79, "optB88-vdW": -1.06}, {"member": "Ru(tmm)(CO)₃ [tricarbonyl(trimethylenemethane)ruthenium]", "r²SCAN+rVV10": -0.52, "rev-vdW-DF2": -0.38, "optB88-vdW": -0.59}], "agreement": {"margin": 0.1, "all methods": {"on_each_member's_sign": {"agree": 4, "disagree": 0}, "on_each_pair's_order": {"agree": 6, "disagree": 0}}, "rev-vdW-DF2 against r²SCAN+rVV10": {"on_each_member's_sign": {"agree": 4, "disagree": 0}, "on_each_pair's_order": {"agree": 6, "disagree": 0}, "mean_difference": 0.322, "mean_absolute_difference_as_percent_of_the_mean_size": 22.8, "mean_absolute_difference_in_changes_between_members_as_percent_of_their_mean_size": 29.0}, "optB88-vdW against r²SCAN+rVV10": {"on_each_member's_sign": {"agree": 4, "disagree": 0}, "on_each_pair's_order": {"agree": 6, "disagree": 0}, "mean_difference": 0.075, "mean_absolute_difference_as_percent_of_the_mean_size": 14.5, "mean_absolute_difference_in_changes_between_members_as_percent_of_their_mean_size": 28.8}}}, {"quantity": "the energy of the fastest reaction's top on the full layer, from the reactants, in eV"}, {"quantity": "the whole precursor's adsorption energy on the layer with one molecule missing, in eV", "methods_and_checks": ["Plane-wave PAW DFT on slabs in the DFT code. Learned potentials proposed the structures, r²SCAN+rVV10 converged them, and any other method is a single point on those. Energies have no zero-point terms. Each member has the fastest of its searched reactions, by transition-state theory at 250 °C and 10 Pa, so the sort can change along the series. A product can fall back until its by-product leaves, or until a further step uses it up, which is assumed to take a second. An H atom that splits off an arriving molecule on a metal is assumed not to return. The layer is one packing in a small periodic cell, on an ideal slab, and a missing molecule repeats in every cell. A real layer has a range of gaps, and boundaries and dirt, and can spread aside to make room. A co-reactant can also change it, as by hydrolysing a silane's remaining ligands. So these numbers don't say whether a real film grows. No barrier in a layer has been checked against a measurement. Forty cases on layers were searched again, from another seed and with twice the effort. In r²SCAN+rVV10, 76 bound states moved by 0.06 eV on average (5% of the binding), and three were lower by 0.2 to 0.9 eV. 126 reactions' tops moved by 0.15 eV (13% of their mean distance from the gas's level): 12 were lower by 0.2 to 1.3 eV, and 14 higher by 0.2 to 1.0. So the fastest rate at 250 °C moved over a hundredfold on 17 of 75 faces. Both searches share their potentials and their rules for sites, and can miss the same path. These are calculated steps on ideal slabs, and no forecast of whether or where a film grows, even where the methods agree. A rule that we built on such steps called 22 of 50 published cases of selective deposition rightly (44%), where always saying “no selectivity” gets 25."], "members": [{"member": "MoCl₅ [molybdenum pentachloride]", "r²SCAN+rVV10": -4.04, "rev-vdW-DF2": -3.18, "optB88-vdW": -3.51}, {"member": "MoO₂Cl₂ [dichlorodioxomolybdenum]", "r²SCAN+rVV10": -3.37, "rev-vdW-DF2": -2.56, "optB88-vdW": -2.85}, {"member": "Ru(EtCp)₂ [bis(ethylcyclopentadienyl)ruthenium]", "r²SCAN+rVV10": -1.25, "rev-vdW-DF2": -1.04, "optB88-vdW": -1.39}, {"member": "Ru(tmm)(CO)₃ [tricarbonyl(trimethylenemethane)ruthenium]", "r²SCAN+rVV10": -0.9, "rev-vdW-DF2": -0.72, "optB88-vdW": -1.0}], "agreement": {"margin": 0.1, "all methods": {"on_each_member's_sign": {"agree": 4, "disagree": 0}, "on_each_pair's_order": {"agree": 6, "disagree": 0}}, "rev-vdW-DF2 against r²SCAN+rVV10": {"on_each_member's_sign": {"agree": 4, "disagree": 0}, "on_each_pair's_order": {"agree": 6, "disagree": 0}, "mean_difference": 0.515, "mean_absolute_difference_as_percent_of_the_mean_size": 21.5, "mean_absolute_difference_in_changes_between_members_as_percent_of_their_mean_size": 22.9}, "optB88-vdW against r²SCAN+rVV10": {"on_each_member's_sign": {"agree": 4, "disagree": 0}, "on_each_pair's_order": {"agree": 6, "disagree": 0}, "mean_difference": 0.203, "mean_absolute_difference_as_percent_of_the_mean_size": 13.5, "mean_absolute_difference_in_changes_between_members_as_percent_of_their_mean_size": 22.8}}}, {"quantity": "the energy of the fastest reaction's top on the layer with one molecule missing, from the reactants, in eV"}]}